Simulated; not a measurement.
{"material": "P2/c InNbO₄(010) on I4₁/a BaWO₄(101)", "family": "junctions of semiconductors and insulators", "design": {"substrate": "BaWO4", "film": "InNbO4", "fit": 1}, "method": "One abrupt interface between two stoichiometric slabs in vacuum, at 0 K, with the film strained to the substrate. Indices are on the axes of each space group's standard setting. Each crystal was relaxed beforehand in r²SCAN+rVV10 in VASP. The learned potential PET-MAD ranked its faces and endings, and with D3 chose the arrangement, and but for magnetic metals and some other magnets set the film's thinning and inner displacements and each slab's far face, which DFT holds as they are. r²SCAN+rVV10 in our DFT code (PAW, 480 eV, dipole correction) relaxed up to 6 Å on each side of the interface, and the same atoms of each slab alone, for up to three pairs of endings. The values are those of the pair with the highest work of separation less the cost of its two cuts, which is the potential's less what the bare slabs gain in DFT. Band edges are those of the unstrained bulk crystals in HSE06, plus any spin–orbit shift from r²SCAN in VASP, lined up by the atoms' potentials in each slab's middle, and followed to the interface along any field there.", "check_against_measurements": {"summary": "The valence offsets were compared with published measurements on 103 pairs, whatever face was measured, and the conduction offsets on 40, many of them derived from measured gaps. They were 0.91 and 0.93 eV off (root mean square). Half of the valence offsets were within 0.38 eV, but 19 missed by over 1 eV, and the worst by 3.9 eV. Sorted afterwards, those with a face that is said to be made neutral by a partly filled plane, or with a warning of a field, did no better than predicting no change, and those with a gap of over 6 eV were about 1.2 eV off. The work and the dipole are unchecked. About a fifth of the library was added after this comparison: most of its magnets, ordered alloys and semimetals, every crystal of over 24 atoms, and those with Pr, Nd or a noble gas.", "properties": {"valence offset": {"bar": "missed, with a mean error in a change of 0.92 eV, against a bar of 0.35 and 1.76 for predicting no change", "least_change_taken_as_resolved": "0.95 eV"}, "conduction offset": {"bar": "missed, with a mean error in a change of 0.70 eV, against a bar of 0.35 and 1.42 for predicting no change", "least_change_taken_as_resolved": "0.95 eV"}}}, "known_limit": "Our DFT code often warns that a k-mesh, which is shifted off Γ, lacks the crystal's symmetry. For 107 bulk crystals with that warning, the HSE06 gaps were within 0.1 eV of VASP's. Its effect on the slabs is untested.", "warnings": ["Nothing tests how far the two crystals would react in time, or whether this interface could be grown. Other faces, endings or oxygen contents can give very different values."], "substrate": {"formula": "BaWO4", "space_group": "I4_1/a", "lattice_lengths_A": [5.609, 5.609, 12.56], "face": "(101)", "cells_in_the_ending": 1, "outer_planes_before_relaxing": "BaO, O at 0.5 Å, O at 1.0 Å, WO at 1.4 Å", "on_the_relaxed_bare_face": "each element's outermost atom lies at a depth of 0.0 Å for O, 0.1 Å for Ba and 1.1 Å for W", "hse06_gap_eV": 6.22, "r2scan_rvv10_gap_without_spin_orbit_coupling_eV": 5.19, "spin_orbit_coupling_included": true, "bare_ionisation_energy_eV": 6.63, "bare_electron_affinity_eV": 0.41}, "film": {"formula": "InNbO4", "space_group": "P2/c", "lattice_lengths_A": [4.849, 5.783, 5.146], "face": "(010)", "cells_in_the_ending": 1, "outer_planes_before_relaxing": "O₂, In at 0.4 Å, Nb at 1.2 Å, O₂ at 1.6 Å", "on_the_relaxed_bare_face": "each element's outermost atom lies at a depth of 0.0 Å for O, 0.7 Å for In and 1.1 Å for Nb", "note": "The lattice lengths are the unstrained crystal's, and the bare levels the strained film's.", "hse06_gap_eV": 4.87, "r2scan_rvv10_gap_without_spin_orbit_coupling_eV": 3.82, "spin_orbit_coupling_included": true, "bare_ionisation_energy_eV": 8.3, "bare_electron_affinity_eV": 3.43}, "fit": "3 cells of InNbO₄(010) on 2 of BaWO₄(101), with [10-1] along [11-1], in 77.2 Å² and 240 atoms; the film is strained by +4.2% and −1.1% in the plane and −1.6% along its normal", "values": {"valence_offset_eV": 0.15, "conduction_offset_eV": -1.2, "work_of_separation_J_per_m2": 0.72, "shortest_distance_across_A": 2.21, "interface_dipole_eV": 1.82, "alignment": "between types I and II, as the two valence edges are nearly level"}, "standard_errors": {}, "definitions": {"valence_offset_eV": "The film's valence edge less the substrate's.", "conduction_offset_eV": "The film's conduction edge less the substrate's.", "work_of_separation_J_per_m2": "The energy to part the interface into two relaxed slabs, with the film still strained.", "shortest_distance_across_A": "The shortest distance between an atom of the substrate and one of the film.", "interface_dipole_eV": "How far joining raises the film's levels against the substrate's, from where a common vacuum level puts them."}, "search": ["the learned potential PET-MAD, with D3's dispersion, relaxed 32 placings, and has a work of separation of 0.74 J/m² for this one", "BaWO₄ ends, before relaxing and in one cell of its face, in BaO, O at 0.5 Å, O at 1.0 Å, WO at 1.4 Å", "InNbO₄ ends, before relaxing and in one cell of its face, in O₂, In at 0.4 Å, Nb at 1.2 Å, O₂ at 1.6 Å"], "other_endings": [], "bonding": "shortest distance across 2.21 Å (In–O, the film's atom first); contacts within 1.17 times their covalent radii and 0.7 Å of both atoms' shortest: In–O 2.6 per nm² at 2.21–2.25 Å, O–Ba 5.2 per nm² at 2.67–2.71 Å", "structure": {"cell_A": [[-2.805, 6.878, 0.0], [-8.414, -6.878, 0.0], [0.0, 0.0, 56.0]], "symbols": "Ba O O O W O O W O O O Ba Ba O O O W O O W O O O Ba Ba O O O W O O W O O O Ba Ba O O O W O O W O O O Ba Ba O O O W O O W O O O Ba Ba O O O W O O W O O O Ba Ba O O O W O O W O O O Ba Ba O O O W O O W O O O Ba O O In Nb O O O O Nb In O O O O In Nb O O O O Nb In O O O O In Nb O O O O Nb In O O O O In Nb O O O O Nb In O O O O In Nb O O O O Nb In O O O O In Nb O O O O Nb In O O O O In Nb O O O O Nb In O O O O In Nb O O O O Nb In O O O O In Nb O O O O Nb In O O O O In Nb O O O O Nb In O O O O In Nb O O O O Nb In O O O O In Nb O O O O Nb In O O", "substrate_atoms": 96, "positions_from_the_learned_potential_A": [[-2.73, 1.78, 6.8], [-6.67, -0.28, 6.69], [-2.18, 4.28, 7.03], [-7.75, -3.77, 7.59], [-2.76, 5.77, 7.79], [-4.17, -0.01, 8.06], [-1.34, 1.68, 9.0], [-8.42, -4.02, 9.2], [-6.34, -1.47, 9.37], [-9.11, -2.56, 9.95], [-4.3, 2.25, 10.25], [-2.8, -0.02, 10.47], [-2.8, 4.03, 11.75], [-1.3, 1.78, 11.97], [-10.5, -0.28, 12.26], [-7.7, -1.32, 12.72], [-8.41, -5.72, 13.03], [-4.31, 2.37, 13.28], [-9.71, -2.91, 14.07], [-8.41, -1.71, 14.31], [-0.72, 0.78, 14.62], [-9.13, -0.27, 15.09], [-7.12, -2.33, 15.38], [-2.8, 2.3, 15.59], [-2.8, 6.31, 16.87], [-9.71, -2.81, 17.09], [-7.7, -4.87, 17.38], [-2.09, 0.96, 17.84], [-8.41, -3.43, 18.15], [-7.12, -2.23, 18.4], [-9.71, -0.63, 19.19], [-2.8, 0.58, 19.43], [-9.13, -3.82, 19.74], [-3.52, 2.02, 20.21], [-7.12, -0.04, 20.5], [-2.8, 4.59, 20.72], [-8.44, -5.15, 21.94], [-9.74, -0.53, 22.21], [-7.69, -2.56, 22.45], [-2.01, 3.21, 23.18], [-8.43, -1.15, 23.27], [-1.57, 0.12, 23.46], [-4.02, 1.77, 24.61], [-2.74, 3.01, 24.8], [-9.15, -1.45, 24.85], [-3.55, 4.5, 25.21], [-1.52, 2.55, 26.09], [-5.64, -0.03, 25.71], [-8.34, 1.78, 6.8], [-1.06, -0.28, 6.69], [-4.99, -2.6, 7.03], [-4.94, 3.11, 7.59], [-5.56, -1.11, 7.79], [-9.78, -0.01, 8.06], [-6.95, 1.68, 9.0], [-5.61, 2.86, 9.2], [-3.53, 5.41, 9.37], [-3.5, -2.56, 9.95], [-7.11, -4.63, 10.25], [-8.41, -0.02, 10.47], [-5.61, -2.85, 11.75], [-6.9, 1.78, 11.97], [-4.89, -0.28, 12.26], [-2.09, -1.32, 12.72], [-5.61, 1.16, 13.03], [-7.12, -4.51, 13.28], [-4.1, -2.91, 14.07], [-2.8, -1.71, 14.31], [-6.33, 0.78, 14.62], [-3.52, -0.27, 15.09], [-4.31, 4.55, 15.38], [-5.61, -4.57, 15.59], [-5.61, -0.56, 16.87], [-4.1, -2.81, 17.09], [-4.89, 2.01, 17.38], [-7.7, 0.96, 17.84], [-5.61, 3.45, 18.15], [-4.31, 4.65, 18.4], [-4.1, -0.63, 19.19], [-8.41, 0.58, 19.43], [-6.33, 3.06, 19.74], [-6.33, -4.86, 20.21], [-1.51, -0.04, 20.5], [-5.61, -2.29, 20.72], [-5.6, 1.74, 22.04], [-4.2, -0.55, 22.34], [-4.94, 4.31, 22.49], [-4.74, -3.81, 23.35], [-2.83, -1.14, 23.33], [-7.17, 0.1, 23.52], [-7.19, -5.01, 24.25], [-5.79, -4.05, 24.78], [-3.45, -1.41, 24.96], [-6.37, -2.48, 25.27], [-7.88, 1.88, 26.17], [-0.06, 0.06, 25.64], [-3.68, 0.48, 49.31], [-0.96, 1.8, 49.31], [-3.72, 4.58, 48.63], [-2.32, 1.14, 48.23], [-6.02, 1.78, 47.7], [-3.28, 2.8, 47.7], [-0.96, 1.68, 46.54], [-3.66, 0.62, 46.54], [-4.65, 2.3, 46.09], [-9.79, -3.44, 45.37], [-3.45, 3.14, 44.93], [-5.84, 1.44, 44.93], [-3.49, 0.28, 43.62], [-1.12, 2.01, 43.62], [-3.71, 4.59, 43.23], [-2.31, 1.15, 42.45], [-5.94, 1.76, 42.05], [-3.35, 2.82, 42.05], [-1.01, 1.67, 40.85], [-3.61, 0.62, 40.85], [-4.65, 2.29, 40.45], [-9.79, -3.44, 39.66], [-3.46, 3.16, 39.28], [-5.83, 1.43, 39.27], [-3.49, 0.28, 37.93], [-1.12, 2.01, 37.93], [-3.71, 4.59, 37.54], [-2.31, 1.15, 36.76], [-5.94, 1.76, 36.36], [-3.35, 2.82, 36.36], [-1.01, 1.67, 35.16], [-3.61, 0.62, 35.16], [-4.65, 2.29, 34.76], [-9.79, -3.44, 33.97], [-3.46, 3.16, 33.59], [-5.83, 1.43, 33.58], [-3.49, 0.3, 32.27], [-1.1, 2.01, 32.28], [-3.72, 4.59, 31.89], [-2.32, 1.21, 31.11], [-5.98, 1.77, 30.73], [-3.36, 2.81, 30.74], [-1.0, 1.68, 29.5], [-3.65, 0.63, 29.53], [-4.67, 2.26, 29.06], [-1.36, 3.32, 28.19], [-3.43, 3.02, 27.96], [-5.91, 1.44, 27.95], [-5.55, -4.1, 49.31], [-5.63, 4.1, 49.31], [-5.59, -0.0, 48.63], [-7.0, 3.43, 48.23], [-7.89, -2.81, 47.7], [-5.15, -1.78, 47.7], [-5.64, 3.97, 46.54], [-5.53, -3.97, 46.54], [-6.52, -2.29, 46.09], [-3.24, -1.15, 45.37], [-5.32, -1.44, 44.93], [-7.71, -3.14, 44.93], [-5.36, -4.31, 43.62], [-5.8, 4.31, 43.62], [-5.58, 0.0, 43.23], [-6.98, 3.44, 42.45], [-7.81, -2.82, 42.05], [-5.22, -1.77, 42.05], [-5.69, 3.97, 40.85], [-5.48, -3.97, 40.85], [-6.52, -2.29, 40.45], [-3.24, -1.15, 39.66], [-5.33, -1.42, 39.28], [-7.7, -3.16, 39.27], [-5.36, -4.31, 37.93], [-5.8, 4.31, 37.93], [-5.58, 0.0, 37.54], [-6.98, 3.44, 36.76], [-7.81, -2.82, 36.36], [-5.22, -1.77, 36.36], [-5.69, 3.97, 35.16], [-5.48, -3.97, 35.16], [-6.52, -2.29, 34.76], [-3.24, -1.15, 33.97], [-5.33, -1.42, 33.59], [-7.7, -3.16, 33.58], [-5.4, -4.3, 32.28], [-5.81, 4.29, 32.27], [-5.57, -0.01, 31.86], [-7.0, 3.42, 31.11], [-7.77, -2.79, 30.68], [-5.17, -1.74, 30.66], [-5.67, 3.92, 29.51], [-5.52, -3.95, 29.47], [-6.52, -2.24, 29.0], [-3.22, -1.17, 28.64], [-5.14, -1.54, 27.9], [-7.78, -2.99, 27.91], [-10.23, -1.81, 49.31], [-7.5, -0.49, 49.31], [-7.46, -4.59, 48.63], [-8.86, -1.15, 48.23], [-1.35, -0.51, 47.7], [-9.83, 0.51, 47.7], [-7.51, -0.62, 46.54], [-10.2, -1.68, 46.54], [-11.19, 0.0, 46.09], [-7.92, 1.15, 45.37], [-9.99, 0.85, 44.93], [-1.17, -0.85, 44.93], [-10.04, -2.02, 43.62], [-7.67, -0.28, 43.62], [-7.45, -4.58, 43.23], [-8.85, -1.15, 42.45], [-1.27, -0.53, 42.05], [-9.89, 0.53, 42.05], [-7.56, -0.62, 40.85], [-10.15, -1.67, 40.85], [-11.19, 0.0, 40.45], [-7.92, 1.15, 39.66], [-10.01, 0.87, 39.28], [-1.16, -0.87, 39.27], [-10.04, -2.02, 37.93], [-7.67, -0.28, 37.93], [-7.45, -4.58, 37.54], [-8.85, -1.15, 36.76], [-1.27, -0.53, 36.36], [-9.89, 0.53, 36.36], [-7.56, -0.62, 35.16], [-10.15, -1.67, 35.16], [-11.19, 0.0, 34.76], [-7.92, 1.15, 33.97], [-10.01, 0.87, 33.59], [-1.16, -0.87, 33.58], [-10.03, -2.01, 32.22], [-7.67, -0.29, 32.22], [-7.45, -4.58, 31.84], [-8.84, -1.17, 31.04], [-1.34, -0.57, 30.69], [-9.92, 0.5, 30.69], [-7.57, -0.57, 29.36], [-10.19, -1.75, 29.4], [-2.8, 6.8, 29.14], [-8.01, 1.26, 28.28], [-10.0, 0.67, 27.92], [-1.33, -0.66, 27.92]], "relaxed_positions_A": [[-2.73, 1.78, 6.8], [-6.67, -0.28, 6.69], [-2.18, 4.28, 7.03], [-7.75, -3.77, 7.59], [-2.76, 5.77, 7.79], [-4.17, -0.01, 8.06], [-1.34, 1.68, 9.0], [-8.42, -4.02, 9.2], [-6.34, -1.47, 9.37], [-9.11, -2.56, 9.95], [-4.3, 2.25, 10.25], [-2.8, -0.02, 10.47], [-2.8, 4.03, 11.75], [-1.3, 1.78, 11.97], [-10.5, -0.28, 12.26], [-7.7, -1.32, 12.72], [-8.41, -5.72, 13.03], [-4.31, 2.37, 13.28], [-9.71, -2.91, 14.07], [-8.41, -1.71, 14.31], [-0.72, 0.78, 14.62], [-9.13, -0.27, 15.09], [-7.12, -2.33, 15.38], [-2.8, 2.3, 15.59], [-2.8, 6.31, 16.87], [-9.71, -2.81, 17.09], [-7.7, -4.87, 17.38], [-2.09, 0.96, 17.84], [-8.41, -3.43, 18.15], [-7.12, -2.23, 18.4], [-9.71, -0.63, 19.19], [-2.8, 0.58, 19.43], [-9.13, -3.82, 19.74], [-3.52, 2.02, 20.21], [-7.12, -0.04, 20.5], [-2.8, 4.59, 20.72], [-8.45, -5.13, 21.91], [-9.78, -0.53, 22.24], [-7.69, -2.54, 22.42], [-2.0, 3.21, 23.07], [-8.45, -1.14, 23.26], [-1.62, 0.15, 23.42], [-4.02, 1.77, 24.49], [-2.73, 2.99, 24.69], [-9.16, -1.5, 24.83], [-3.53, 4.48, 25.12], [-1.51, 2.49, 25.96], [-5.63, -0.0, 25.6], [-8.34, 1.78, 6.8], [-1.06, -0.28, 6.69], [-4.99, -2.6, 7.03], [-4.94, 3.11, 7.59], [-5.56, -1.11, 7.79], [-9.78, -0.01, 8.06], [-6.95, 1.68, 9.0], [-5.61, 2.86, 9.2], [-3.53, 5.41, 9.37], [-3.5, -2.56, 9.95], [-7.11, -4.63, 10.25], [-8.41, -0.02, 10.47], [-5.61, -2.85, 11.75], [-6.9, 1.78, 11.97], [-4.89, -0.28, 12.26], [-2.09, -1.32, 12.72], [-5.61, 1.16, 13.03], [-7.12, -4.51, 13.28], [-4.1, -2.91, 14.07], [-2.8, -1.71, 14.31], [-6.33, 0.78, 14.62], [-3.52, -0.27, 15.09], [-4.31, 4.55, 15.38], [-5.61, -4.57, 15.59], [-5.61, -0.56, 16.87], [-4.1, -2.81, 17.09], [-4.89, 2.01, 17.38], [-7.7, 0.96, 17.84], [-5.61, 3.45, 18.15], [-4.31, 4.65, 18.4], [-4.1, -0.63, 19.19], [-8.41, 0.58, 19.43], [-6.33, 3.06, 19.74], [-6.33, -4.86, 20.21], [-1.51, -0.04, 20.5], [-5.61, -2.29, 20.72], [-5.59, 1.75, 22.03], [-4.26, -0.58, 22.39], [-4.95, 4.32, 22.48], [-4.74, -3.77, 23.25], [-2.84, -1.15, 23.34], [-7.23, 0.15, 23.51], [-7.18, -5.0, 24.19], [-5.78, -4.03, 24.68], [-3.41, -1.42, 24.99], [-6.37, -2.46, 25.17], [-7.84, 1.93, 26.07], [-0.07, 0.06, 25.51], [-3.68, 0.47, 49.18], [-0.96, 1.79, 49.18], [-3.73, 4.57, 48.5], [-2.32, 1.13, 48.1], [-6.03, 1.76, 47.57], [-3.28, 2.79, 47.57], [-0.96, 1.66, 46.41], [-3.66, 0.6, 46.41], [-4.65, 2.28, 45.96], [-9.79, -3.45, 45.24], [-3.45, 3.13, 44.8], [-5.85, 1.43, 44.8], [-3.5, 0.26, 43.49], [-1.13, 2.0, 43.49], [-3.71, 4.57, 43.1], [-2.31, 1.13, 42.31], [-5.95, 1.75, 41.92], [-3.35, 2.8, 41.92], [-1.02, 1.66, 40.72], [-3.61, 0.6, 40.72], [-4.65, 2.28, 40.32], [-9.79, -3.46, 39.53], [-3.46, 3.15, 39.15], [-5.83, 1.41, 39.14], [-3.5, 0.26, 37.8], [-1.13, 2.0, 37.8], [-3.71, 4.57, 37.41], [-2.31, 1.13, 36.62], [-5.95, 1.75, 36.23], [-3.35, 2.8, 36.23], [-1.02, 1.66, 35.03], [-3.61, 0.6, 35.02], [-4.65, 2.28, 34.63], [-9.79, -3.46, 33.84], [-3.46, 3.15, 33.46], [-5.83, 1.41, 33.45], [-3.49, 0.28, 32.14], [-1.1, 1.99, 32.14], [-3.72, 4.57, 31.75], [-2.31, 1.17, 30.97], [-5.98, 1.76, 30.6], [-3.36, 2.79, 30.61], [-0.97, 1.67, 29.37], [-3.63, 0.6, 29.39], [-4.65, 2.26, 28.94], [-1.36, 3.3, 28.05], [-3.42, 3.01, 27.82], [-5.89, 1.43, 27.84], [-5.55, -4.12, 49.18], [-5.63, 4.08, 49.18], [-5.6, -0.02, 48.5], [-7.0, 3.42, 48.1], [-7.9, -2.82, 47.57], [-5.15, -1.8, 47.57], [-5.64, 3.95, 46.41], [-5.53, -3.99, 46.41], [-6.52, -2.31, 45.96], [-3.24, -1.16, 45.24], [-5.32, -1.46, 44.8], [-7.72, -3.16, 44.8], [-5.36, -4.32, 43.49], [-5.8, 4.29, 43.49], [-5.58, -0.02, 43.1], [-6.99, 3.42, 42.31], [-7.82, -2.84, 41.92], [-5.22, -1.78, 41.92], [-5.69, 3.95, 40.72], [-5.48, -3.98, 40.72], [-6.52, -2.31, 40.32], [-3.24, -1.16, 39.53], [-5.33, -1.44, 39.15], [-7.7, -3.18, 39.14], [-5.36, -4.32, 37.8], [-5.8, 4.29, 37.8], [-5.58, -0.02, 37.41], [-6.99, 3.42, 36.62], [-7.82, -2.84, 36.23], [-5.22, -1.78, 36.23], [-5.69, 3.95, 35.03], [-5.48, -3.98, 35.02], [-6.52, -2.31, 34.63], [-3.24, -1.16, 33.84], [-5.33, -1.44, 33.46], [-7.7, -3.18, 33.45], [-5.4, -4.31, 32.14], [-5.81, 4.27, 32.14], [-5.57, -0.02, 31.72], [-7.0, 3.41, 30.98], [-7.77, -2.81, 30.55], [-5.16, -1.76, 30.52], [-5.66, 3.92, 29.38], [-5.53, -3.97, 29.35], [-6.52, -2.27, 28.87], [-3.22, -1.18, 28.45], [-5.15, -1.56, 27.76], [-7.78, -3.01, 27.77], [-10.23, -1.82, 49.18], [-7.5, -0.51, 49.18], [-7.47, -4.6, 48.5], [-8.87, -1.17, 48.1], [-1.35, -0.53, 47.57], [-9.83, 0.5, 47.57], [-7.51, -0.63, 46.41], [-10.2, -1.69, 46.41], [-11.19, -0.01, 45.96], [-7.92, 1.13, 45.24], [-9.99, 0.83, 44.8], [-1.17, -0.86, 44.8], [-10.04, -2.03, 43.49], [-7.67, -0.29, 43.49], [-7.45, -4.6, 43.1], [-8.86, -1.16, 42.31], [-1.27, -0.54, 41.92], [-9.9, 0.51, 41.92], [-7.56, -0.64, 40.72], [-10.15, -1.69, 40.72], [-11.19, -0.02, 40.32], [-7.92, 1.13, 39.53], [-10.01, 0.86, 39.15], [-1.16, -0.88, 39.14], [-10.04, -2.03, 37.8], [-7.67, -0.29, 37.8], [-7.45, -4.6, 37.41], [-8.86, -1.16, 36.62], [-1.27, -0.54, 36.23], [-9.9, 0.51, 36.23], [-7.56, -0.64, 35.03], [-10.15, -1.69, 35.02], [-11.19, -0.02, 34.63], [-7.92, 1.13, 33.84], [-10.01, 0.86, 33.46], [-1.16, -0.88, 33.45], [-10.03, -2.03, 32.09], [-7.67, -0.31, 32.09], [-7.45, -4.6, 31.71], [-8.83, -1.19, 30.91], [-1.33, -0.58, 30.55], [-9.91, 0.48, 30.56], [-7.55, -0.59, 29.25], [-10.18, -1.76, 29.28], [-2.78, 6.8, 29.0], [-7.98, 1.24, 28.16], [-9.97, 0.65, 27.77], [-1.31, -0.66, 27.79]], "largest_force_eV_per_A": 0.04}, "run_times": ["structure search with the learned potential PET-MAD and D3 (240 atoms): 585 s on 16 vCPUs (Intel Xeon).", "r²SCAN+rVV10 potentials and edges of a bulk crystal in our DFT code, 2 runs (12 atoms): 6 to 7 s each on 16 vCPUs (AMD EPYC).", "HSE06 band edges of a bulk crystal in our DFT code, 2 runs (12 atoms): 10 to 25 s each on 16 vCPUs (AMD EPYC, Intel Xeon).", "r²SCAN+rVV10 relaxation of a slab in our DFT code, 3 runs (96 to 240 atoms): 82 to 1,035 s each on 16 vCPUs (AMD EPYC).", "r²SCAN+rVV10 single point of a slab in our DFT code, 3 runs (96 to 240 atoms): 57 to 404 s each on 16 vCPUs (AMD EPYC)."]}